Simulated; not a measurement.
{"formula": "FrCdAuS2", "space_group": "Cmme", "property": "relaxed structure and formation energy", "method": {"name": "r²SCAN+rVV10", "program": "dft", "known_error": "On compounds with a large volume per atom in our tests, it missed measured formation enthalpies by 0.06 eV per atom and volumes by 1.7% on average."}, "notes": ["A learned potential took the relaxation's first steps, and DFT finished it. No distortion of lower symmetry was looked for, except any that an order of spins or orbitals brings, so the crystal may be unstable against one.", "The values with spin–orbit coupling rest on a further run, with no atom moved. All the others leave it out.", "The hull is built from a list of measured and predicted phases of these elements, in the same method. Most of those were relaxed by a learned potential and then loosely by DFT, which in a few left the potential's cell as it was.", "Our list of phases has no other structure of this formula, so none was compared.", "Nearly all the compounds of Fr from which the hull is built are copies of like elements' compounds, so a missing competing phase is likelier than usual.", "Francium has no stable isotope, so this crystal is radioactive.", "The gap in r²SCAN+rVV10 is typically 20 to 30% too narrow, by our tests."], "structure": {"cell": {"a": 6.554, "b": 14.042, "c": 6.149}, "sites": [["Fr", "4g", 0, 0.25, 0.271], ["Cd", "4a", 0.25, 0, 0], ["Au", "4d", 0, 0, 0.5], ["S", "8m", 0, 0.1076, 0.7869]], "relaxed_in": "r²SCAN+rVV10", "before_relaxation": {"source": "a guess, made by putting other elements into another crystal's structure, with its cell estimated from like compounds, by learned potentials and a fit to DFT's volumes", "space_group": "Cmme", "cell": {"a": 6.747, "b": 14.108, "c": 6.144}, "sites": [["Fr", "4g", 0, 0.25, 0.271], ["Cd", "4a", 0.25, 0, 0], ["Au", "4d", 0, 0, 0.5], ["S", "8m", 0, 0.1078, 0.7897]]}}, "values": {"formation_energy_eV_per_atom": -0.857, "energy_above_hull_meV_per_atom": 0, "band_gap_eV": 2.42, "gap_is_direct": false, "least_direct_gap_eV": 2.64, "density_g_per_cm3": 7.0, "volume_Å3_per_atom": 28.3, "magnetic_order": "none", "formation_energy_with_spin_orbit_eV_per_atom": -0.85, "band_gap_with_spin_orbit_eV": 2.32, "least_direct_gap_with_spin_orbit_eV": 2.46, "dimensions_of_bonding": 3, "is_polar": false, "nearest_neighbours_Å": {"Au–S": 2.32, "Cd–S": 2.59, "Fr–S": 3.59}, "neighbours": {"Fr": "8 S (2 at 3.59, 2 at 3.75 and 4 at 3.86 Å) and 2 Au at 3.78 Å [FrS₈ cube]", "Cd": "4 S at 2.59 Å [CdS₄ tetrahedron, angles 101 to 119°]", "Au": "2 S at 2.32 Å (180° apart)", "S": "1 Au at 2.32 Å, 2 Cd at 2.59 Å and 4 Fr (1 at 3.59, 1 at 3.75 and 2 at 3.86 Å)"}, "shortest_distances_of_other_pairs_Å": {"Cd–Cd": 3.28, "Au–Au": 3.28, "Cd–Au": 3.48}, "lowest_mixture_of_other_formulas": [{"formula": "Fr2Cd3S4", "space_group": "Ibam", "share_of_atoms": 0.6, "formation_energy_eV_per_atom": -1.044, "structure_is_by_analogy": true}, {"formula": "FrAu3S2", "space_group": "P-3m1", "share_of_atoms": 0.4, "formation_energy_eV_per_atom": -0.5, "structure_is_by_analogy": true}], "energy_above_that_mixture_meV_per_atom": -30}, "notes_on_the_results": {"notes": ["Through its 4 S, Cd shares edges with 2 Cd. That count leaves out Fr and Au.", "The formation energy is relative to bcc Fr (a calculated form, as the solid has never been made), hcp Cd, fcc Au and orthorhombic S₈.", "The relaxed crystal is itself among the listed phases, one built by analogy with a form of CsCdAuS₂.", "No moments survive from a start with parallel spins.", "The band gap is indirect, from the zone-boundary point k = (0, 0, 0.5) to Γ. The least direct gap lies at a point near k = (0, 0, 0.07). Here k is in the reciprocal axes of the conventional cell."]}, "run_times": {"relaxation_and_ground_state": ["The learned potential PET-MAD, first guess at the structure, which DFT may not use (10 atoms): 11 s on 4 vCPUs (AMD EPYC).", "r²SCAN+rVV10 single point, 3 runs (10 atoms): from 32 s (24 k-points) to 56 s (144 k-points) on 4 vCPUs (Intel Xeon), summing to 2.1 min.", "r²SCAN+rVV10 relaxation (10 atoms, 36 k-points, 7 steps): 2.9 min on 4 vCPUs (Intel Xeon).", "r²SCAN+rVV10 single point with band energies (10 atoms, 36 k-points, bands at 64 k-points): 15 s on 16 vCPUs (Intel Xeon).", "r²SCAN+rVV10 single point with band energies, 2 runs (10 atoms, 36 k-points): 40 s (bands at 14 k-points) and 41 s (bands at 15 k-points) on 4 vCPUs (Intel Xeon).", "r²SCAN+rVV10+SOC single point with band energies (10 atoms, 24 k-points, bands at 10 k-points): 68 s on 16 vCPUs (Intel Xeon).", "Together these used 48 vCPU-minutes."]}}